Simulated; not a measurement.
{"property": "nucleation of a metal on a surface: a small cluster, flat against heaped", "metal": "Ta", "atoms": 3, "substrate": "bare θ-TaN(0001), ending in Ta", "series": ["Ta clusters on bare θ-TaN(0001), ending in Ta, by the number of atoms", "Clusters of 3 atoms on bare θ-TaN(0001), ending in Ta, by the metal", "Clusters of 3 Ta atoms, by the substrate"], "slab": "The slab was cut from the bulk crystal, with 7 atomic layers, and Ta outermost on both sides. The lowest 3 are held at the bulk's places. Its cell has 84 atoms. θ-TaN has the structure of WC, and isn't the usual hexagonal phase, ε. Barrier films are mostly cubic or amorphous.", "method": "Plane-wave PAW DFT, with a dipole correction, a 3×3 k-mesh and 0.15 eV of Gaussian smearing, from which the energies are extrapolated to none. PBEsol (cutoff 510 eV) chose the structures. r²SCAN+rVV10 (510 eV) and RPBE (510 eV) relaxed those again wherever they give a value, with no wider search. All are on r²SCAN+rVV10's lattice. In the DFT code each final energy had a search for lower electronic states with collinear spins, which doesn't try every magnetic order. There is no spin–orbit, zero-point or thermal term, and no vibrations were calculated. The free atom is in each method's lowest state, which needn't be the real atom's.", "search": "The learned potentials PET-MAD-S v1.6.0 and PET-OMat-S v1.0.0 (with D3) and a third one relaxed 370 random, grown and altered starts, and any that split or came within 4.3 Å of its periodic image was dropped. PBEsol at 450 eV on a 2×2 k-mesh shifted off Γ began to relax 9 of their low structures, and went on with 2, of which 1 had the full settings. A potential also chose some of the relaxations' steps, but every structure here ends on DFT's own forces (at most 0.06 eV/Å, or 0.08 in the other relaxed methods).", "definitions": "A cluster is heaped if an atom sits on top of others, or stands over 1.2 Å above one and clearly further from the slab, so an upright one counts. Any other is called flat, and can be tilted, puckered or even three-dimensional. Either may be a saddle. One under which a bond of the slab has parted counts apart, as reacted. Reactions, alloying and defects weren't searched for. But for their difference, the energies are of the lower of flat and heaped, and a positive binding is a gain.", "known_errors": "This method missed our own marks against measurements. In r²SCAN+rVV10, dimers' binding on metals had a median error of 47% (0.09 eV; always guessing the measured median gives 34%), too strong in 6 of 14, with the right sign in 10 of 11 changes over 0.1 eV. Lone atoms' binding, nearly all on metals, had a median error of 26% (0.53 eV; always guessing the measured median gives 15%), too strong in 21 of 26, with the right sign in 48 of 62 changes over 0.1 eV. Whether the flat cluster of six is the lower gave the observed wetting in 50 of 59 pairs, and wrongly said 'wets' in 9 and 'does not wet' in 0, while guessing that metals alone are wetted gets 50. No nitride, silica or passivated face was among these. A search of twice the effort from another seed, on 25 random pairs of this sort, ended over 0.1 eV lower for 8 of 129 structures and as much higher for 1 (by at most 1.2 eV, or 11% of that one's binding against free atoms). It found 6 forms that the first hadn't, and missed 3. With a denser mesh (and a metal one layer thicker) or a wider sheet, the binding per atom of 12 clusters of four against free atoms moved by at most 0.09 eV (2%). Heaped less flat moved by at most 0.11 eV (10% of its mean size), but for one case whose new search missed the lowest heap, by 2.0 eV.", "doubts": ["Some of these results are doubtful; see the notes after them."], "energies_eV": {"binding per atom, against lone adatoms": {"PBEsol": 0.74, "r²SCAN+rVV10": 0.44, "RPBE": 0.58}, "binding of the last atom, against a lone adatom": {"PBEsol": 1.06, "r²SCAN+rVV10": 0.65, "RPBE": 0.87}, "energy per atom over the bulk metal": {"PBEsol": 0.84, "r²SCAN+rVV10": 0.82, "RPBE": 0.71}, "binding per atom, against free atoms": {"PBEsol": 8.09, "r²SCAN+rVV10": 7.48, "RPBE": 6.76}}, "agreement_on_the_sign": {"binding per atom, against lone adatoms": "all 3 methods agree"}, "forms_not_found": {"heaped": "The potentials' search gave no heaped structure, so DFT tried none."}, "structures_in_PBEsol": {"surface_cell_ang": [[10.15, 0.0], [-5.07, 8.79]], "flat": {"shape": "planar", "raised_atoms": 0, "distances_between_neighbours_ang": [2.63, 2.63, 2.84], "each_atom's_nearest_in_the_slab_ang": ["Ta 2.70, Ta 2.74, Ta 2.89", "Ta 2.67, Ta 2.67", "Ta 2.70, Ta 2.74, Ta 2.89"], "heights_over_the_clean_slab's_highest_atom_but_H_ang": [2.19, 2.19, 2.19], "largest_move_of_a_slab_atom_but_H_ang": 0.05, "bader_charge_e": -0.3, "atoms'_Hirshfeld_moments_muB": [0.0, 0.0, 0.0], "moment_of_the_cell_muB": 0.0, "work_function_eV": 3.54, "binding_within_the_cluster_lifted_off_and_frozen_eV": 10.35, "binding_of_that_frozen_cluster_to_the_slab_eV": 13.92, "distance_to_its_periodic_image_ang": 7.8, "atoms_from_its_middle_ang": ["Ta -0.86 1.35 0.00", "Ta -0.74 -1.28 0.00", "Ta 1.60 -0.07 0.00"], "nearest_slab_atoms_ang": ["Ta -1.86 -0.25 -2.20", "Ta 0.72 -1.73 -2.20", "Ta 0.68 1.18 -2.21", "Ta -1.86 2.67 -2.19", "Ta 3.25 -0.28 -2.19", "Ta -1.86 -3.22 -2.15"]}}, "lone_adatom": {"binding_against_the_free_atom_eV": {"PBEsol": 7.35, "r²SCAN+rVV10": 7.05, "RPBE": 6.18}, "in_PBEsol": {"each_atom's_nearest_in_the_slab_ang": ["Ta 2.65, Ta 2.65, Ta 2.66"], "heights_over_the_clean_slab's_highest_atom_but_H_ang": [1.98], "largest_move_of_a_slab_atom_but_H_ang": 0.05, "bader_charge_e": -0.17, "atoms'_Hirshfeld_moments_muB": [0.8], "moment_of_the_cell_muB": 0.9, "work_function_eV": 4.27}}, "free_atom's_unpaired_electrons": {"PBEsol": 3.0, "r²SCAN+rVV10": 3.0, "RPBE": 3.0}, "bulk_metal_cohesive_energy_eV": {"PBEsol": 8.93, "r²SCAN+rVV10": 8.3, "RPBE": 7.48}, "clean_slab_in_PBEsol": {"work_function_eV": 5.13}, "other_runs": "Those of the lone adatom, the clean slab and the other references are in this pair's record of two atoms, and each smaller cluster's in its own.", "notes_on_the_results": {"doubts": ["The program questioned the state or energy of the lone adatom in r²SCAN+rVV10 (unconfirmed_state), the flat cluster of 2 in r²SCAN+rVV10 (unconfirmed_state), the flat cluster in r²SCAN+rVV10 (unconfirmed_state) and the clean slab in r²SCAN+rVV10 (lower_energy_magnetic_state, unconfirmed_state).", "The clean slab is magnetic in r²SCAN+rVV10, which may be an artefact, and the energies there include whatever of that magnetism the metal quenches."]}, "run_times": ["relaxations with a learned potential, and not DFT, 3 runs (87 atoms): 1 to 18 s each on one shared H100.", "search for a cluster's structures on the learned potential PET-MAD-S v1.6.0 (87 atoms): 602 s on 8 vCPUs (AMD EPYC).", "search for a cluster's structures on the learned potential PET-OMat-S v1.0.0 (87 atoms): 440 s on 8 vCPUs (AMD EPYC).", "PBEsol points of a first look at a cluster, in the DFT code, 5 runs (87 atoms): 107 to 309 s each on 8 vCPUs (AMD EPYC, Intel Xeon).", "PBEsol points of a first look at a cluster (first steps chosen on PET-MAD-S v1.6.0, corrected to them), in the DFT code, 3 runs (87 atoms): 165 to 195 s each on 8 vCPUs (AMD EPYC 9755, Intel Xeon).", "PBEsol points of a first look at a cluster (first steps chosen on PET-OMat-S v1.0.0, corrected to them), in the DFT code (87 atoms): 234 s on 8 vCPUs (AMD EPYC).", "PBEsol points that relax a cluster (first steps chosen on PET-MAD-S v1.6.0, corrected to them), in the DFT code (87 atoms): 344 s on 8 vCPUs (AMD EPYC).", "PBEsol points that relax a cluster, with the search for lower states, in the DFT code (87 atoms): 946 s on 16 vCPUs (Intel Xeon 6975P-C).", "r²SCAN+rVV10 points that relax a cluster, with the search for lower states, in the DFT code (87 atoms): 4,887 s on 16 vCPUs (AMD EPYC).", "RPBE points that relax a cluster, with the search for lower states, in the DFT code (87 atoms): 1,208 s on 16 vCPUs (AMD EPYC).", "PBEsol single points of a cluster lifted off its slab, with the search for lower states, in the DFT code (3 atoms): 32 s on 8 vCPUs (AMD EPYC)."]}